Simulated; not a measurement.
{"material": "Pm-3m TiIr₃(110) on Pnma LaFeO₃(100)", "family": "metals on semiconductors and insulators", "design": {"substrate": "LaFeO3", "film": "TiIr3", "fit": 1}, "method": "One abrupt interface between two stoichiometric slabs in vacuum, at 0 K, with the film strained to the substrate. Indices are on the axes of each space group's standard setting. Each crystal was relaxed beforehand in r²SCAN+rVV10 in VASP. The learned potential PET-MAD ranked its faces and endings, and with D3 chose the arrangement, and but for magnetic metals and some other magnets set the film's thinning and inner displacements and each slab's far face, which DFT holds as they are. r²SCAN+rVV10 in our DFT code (PAW, 480 eV, dipole correction) relaxed up to 6 Å on each side of the interface, and the same atoms of each slab alone, for up to three pairs of endings. The values are those of the pair with the highest work of separation less the cost of its two cuts, which is the potential's less what the bare slabs gain in DFT. Band edges are those of the unstrained bulk crystals in HSE06, plus any spin–orbit shift from r²SCAN in VASP, lined up by the atoms' potentials in each slab's middle, and followed to the interface along any field there.", "check_against_measurements": {"summary": "The barriers were compared with published measurements on 249 pairs, whatever face was measured and with a pair's two barriers related by its measured gap, and were 0.45 eV off for electrons and 0.53 for holes (root mean square), with the largest misses on wide gaps. Their differences between two substrates under one metal beat predicting none, though for electrons only narrowly without the gaps of over 5 eV, but those between two metals on one substrate didn't: they were 0.44 eV off against 0.38, though 70% of those measured at 0.2 eV or more had the right sign. The works were compared with those of 62 pairs, mostly from liquid drops on ceramics or glass and then raised by 28% (the median by which the solid metals' calculated surface energies exceed their liquids' measured surface tensions), and were 0.76 J/m² too high on average, most of all on nitrides, SiC and diamond, and their differences were worse than predicting none (1.04 against 0.54 J/m²). The dipole is unchecked. Where two metals' barriers were calculated to differ by 0.65 eV or more, the measured difference was typically a third of that, so a ranking of metals is the calculation's, and may not hold in real contacts. The 25 electron barriers that were calculated at 0.6 eV or less, with 1.5 eV or more for holes, were 0.5 eV too low on average. About a fifth of the library was added after this comparison: most of its magnets, ordered alloys and semimetals, every crystal of over 24 atoms, and those with Pr, Nd or a noble gas. Eleven electron barriers with those metals, seven of them Cr's, were then 0.77 eV off, or 0.43 without Cr on BN, which was 2.2 eV too low. Three more were stopped unfinished.", "properties": {"electron barrier": {"bar": "missed, with an error in a change of substrate of 0.63 eV, against a bar of 0.40 and 1.31 for predicting no change", "least_change_taken_as_resolved": "0.65 eV"}, "hole barrier": {"bar": "missed, with an error in a change of substrate of 0.80 eV, against a bar of 0.40 and 1.71 for predicting no change", "least_change_taken_as_resolved": "0.8 eV"}}, "failed": {"a barrier's change between two metals on one substrate": "an error of 0.44 eV, against a bar of 0.40 and 0.38 for predicting no change", "work of separation": "an error in a change of 1.04 J/m², against a bar of 0.45 and 0.54 for predicting no change"}}, "known_limit": "Against measurements of liquid metals on crystals with a gap, this method's works of separation did worse than predicting no change. They are those of ideal, clean faces, and can be many times the measured ones, above all on diamond, SiC and nitrides.", "warnings": ["HSE06 can miss a magnet's gap by over 1 eV. It makes those of iron(III)'s and chromium(III)'s oxides too wide, and those of manganese(II)'s compounds too narrow.", "Nothing tests how far the two crystals would react in time, or whether this interface could be grown. Other faces, endings or oxygen contents can give very different values."], "substrate": {"formula": "LaFeO3", "space_group": "Pnma", "lattice_lengths_A": [5.544, 7.82, 5.533], "face": "(100)", "cells_in_the_ending": 1, "outer_planes_before_relaxing": "O₂, LaFe₂O₂ at 1.2 Å, La at 1.4 Å, O₂ at 2.4 Å", "on_the_relaxed_bare_face": "each element's outermost atom lies at a depth of 0.0 Å for O, 0.8 Å for La and 1.0 Å for Fe", "space_group_note": "The group is that without the spins. The cell was relaxed in a magnetic order of lower symmetry.", "hse06_gap_eV": 3.66, "r2scan_rvv10_gap_without_spin_orbit_coupling_eV": 1.7, "spin_orbit_coupling_included": false, "bare_ionisation_energy_eV": 6.54, "bare_electron_affinity_eV": 2.88}, "film": {"formula": "TiIr3", "space_group": "Pm-3m", "lattice_lengths_A": [3.841, 3.841, 3.841], "face": "(110)", "cells_in_the_ending": 1, "outer_planes_before_relaxing": "TiIr, Ir₂ at 1.4 Å, TiIr at 2.7 Å", "on_the_relaxed_bare_face": "each element's outermost atom lies at a depth of 0.0 Å for Ir and 0.0 Å for Ti", "note": "The lattice lengths are the unstrained crystal's, and the bare levels the strained film's.", "bare_work_function_eV": 4.35}, "fit": "2 cells of TiIr₃(110) on 1 of LaFeO₃(100), with [1-10] along [001], in 43.3 Å² and 110 atoms; the film is strained by +1.9% and +1.8% in the plane and −0.7% along its normal", "values": {"electron_barrier_eV": 1.53, "hole_barrier_eV": 2.13, "work_of_separation_J_per_m2": 2.5, "shortest_distance_across_A": 1.83, "interface_dipole_eV": -0.07}, "standard_errors": {"electron_barrier_eV": 0.03, "hole_barrier_eV": 0.03, "interface_dipole_eV": 0.01}, "definitions": {"electron_barrier_eV": "The substrate's conduction edge less the Fermi level.", "hole_barrier_eV": "The Fermi level less the substrate's valence edge.", "work_of_separation_J_per_m2": "The energy to part the interface into two relaxed slabs, with the film still strained.", "shortest_distance_across_A": "The shortest distance between an atom of the substrate and one of the film.", "interface_dipole_eV": "How far joining raises the film's levels against the substrate's, from where a common vacuum level puts them.", "standard_errors": "Rough allowances for tied endings, a field in a slab, charge in r²SCAN's bands or a semimetal's gap on the k-mesh. They aren't statistical, and leave out the method's own error."}, "search": ["the learned potential PET-MAD, with D3's dispersion, relaxed 32 placings of 4 pairs of endings, and has a work of separation of 2.79 J/m² for this one", "LaFeO₃ ends, before relaxing and in one cell of its face, in O₂, LaFe₂O₂ at 1.2 Å, La at 1.4 Å, O₂ at 2.4 Å", "TiIr₃ ends, before relaxing and in one cell of its face, in TiIr, Ir₂ at 1.4 Å, TiIr at 2.7 Å", "the potential has no spin, and was given Ga in place of Fe"], "other_endings": ["in the same DFT with LaFeO₃ ending in O, O at 0.4 Å, LaFe₂O₂ at 1.5 Å, La at 1.7 Å (the cut goes through a plane of O₂, and leaves it partly filled, with O), which ranks 0.06 J/m² behind: electron barrier 1.59 eV, hole barrier 2.07 eV, dipole −0.05 eV and work of separation 2.49 J/m², with a bare ionisation energy of 6.47 eV for LaFeO₃ and Ti–O nearest across (its joined cell's furthest atom, of O, moved 2.70 Å; less sure, for a field in a slab, a rearranged joined cell and a rearranged bare slab)", "in the same DFT with TiIr₃ ending in Ir₂, TiIr at 1.4 Å, Ir₂ at 2.7 Å, which ranks 0.32 J/m² behind: electron barrier 1.42 eV, hole barrier 2.23 eV, dipole +0.44 eV and work of separation 2.15 J/m², with a bare work function of 4.74 eV for TiIr₃ and Ir–O nearest across (its joined cell's furthest atom, of O, moved 1.12 Å; less sure, for the start of a reaction or of mixing)", "another pair of endings ties with the first, in this ranking or in the potential's alone, so its values could have come first"], "bonding": "shortest distance across 1.83 Å (Ti–O, the film's atom first); contacts within 1.17 times their covalent radii and 0.7 Å of both atoms' shortest: Ti–O 4.6 per nm² at 1.83 Å, Ir–Fe 4.6 per nm² at 2.80 Å, Ir–La 4.6 per nm² at 3.85–4.07 Å", "magnetism": ["bulk LaFeO₃ is antiferromagnetic, with 4.0 µB on Fe, which came lowest from 4 collinear starts in VASP's r²SCAN before it was relaxed, by 93 meV for each magnetic atom; longer and non-collinear orders weren't tried, and the real crystal's may differ", "in our DFT code's spheres, which differ from VASP's, its magnetic atoms nearest the interface have 3.6 µB on Fe, against 3.6 µB on Fe at the bare face; inside the slab they have 3.8 µB on Fe", "LaFeO₃'s cells are counted as magnetic ones, and its slab's moments needn't cancel", "LaFeO₃'s edges leave out spin–orbit coupling", "with spins started as in the bulk, the joined cell has 0.0 µB, and its parts 0.0"], "moments_of_the_structures_atoms_bohr_magnetons": [-0.18, 0.18, 0.0, 0.0, 3.6, -3.6, -0.0, -0.0, 0.01, -0.01, -0.06, 0.06, -0.0, -0.0, -3.72, 3.73, 0.0, -0.0, 0.0, -0.0, -0.01, 0.01, -0.0, 0.0, 3.78, -3.78, -0.0, 0.0, -0.0, 0.0, 0.0, -0.0, -0.0, 0.0, -3.79, 3.79, -0.0, 0.0, 0.01, -0.01, -0.0, 0.0, 0.0, 0.0, 3.78, -3.78, -0.0, -0.0, 0.01, -0.01, 0.01, -0.01, -0.0, -0.0, -3.75, 3.75, 0.0, -0.0, 0.02, -0.02, -0.01, 0.01, -0.0, 0.0, 3.57, -3.57, -0.0, 0.0, -0.03, 0.03, 0.0, -0.0, 0.0, 0.0, 0.0, -0.0, 0.0, -0.0, 0.0, 0.0, -0.01, 0.01, 0.0, 0.0, 0.02, 0.01, 0.0, 0.0, -0.02, 0.02, -0.0, 0.0, -0.0, -0.0, -0.0, -0.0, -0.0, 0.0, -0.0, -0.0, 0.01, -0.01, -0.0, -0.0, -0.02, -0.01, -0.0, -0.0, 0.02, -0.02], "structure": {"cell_A": [[5.533, 0.0, 0.0], [0.0, 7.82, 0.0], [0.0, 0.0, 46.08]], "symbols": "O O La O Fe Fe O La O O O O La O Fe Fe O La O O O O La O Fe Fe O La O O O O La O Fe Fe O La O O O O La O Fe Fe O La O O O O La O Fe Fe O La O O O O La O Fe Fe O La O O Ir Ir Ti Ir Ir Ir Ti Ir Ir Ir Ti Ir Ir Ir Ti Ir Ir Ir Ti Ir Ir Ir Ti Ir Ir Ir Ti Ir Ir Ir Ti Ir Ir Ir Ti Ir Ir Ir Ti Ir", "substrate_atoms": 70, "positions_from_the_learned_potential_A": [[3.8, 3.82, 7.03], [3.81, 0.09, 7.03], [2.93, 5.87, 7.86], [0.4, 1.96, 7.9], [5.38, 0.09, 8.08], [5.38, 3.83, 8.08], [5.34, 5.86, 8.07], [2.82, 1.96, 8.08], [1.54, 4.14, 9.1], [1.54, 7.59, 9.1], [4.35, 3.64, 9.67], [4.35, 0.26, 9.67], [0.08, 5.86, 10.55], [2.38, 1.95, 10.69], [2.75, 0.02, 10.73], [2.75, 3.89, 10.73], [3.1, 5.86, 10.72], [5.51, 1.95, 10.94], [1.22, 4.21, 11.96], [1.22, 7.52, 11.96], [3.97, 3.6, 12.3], [3.97, 0.31, 12.3], [2.73, 5.86, 13.33], [0.41, 1.95, 13.42], [0.0, 0.0, 13.5], [0.0, 3.91, 13.5], [5.12, 5.86, 13.58], [2.8, 1.95, 13.67], [1.56, 4.22, 14.7], [1.56, 7.51, 14.7], [4.33, 3.6, 15.07], [4.33, 0.31, 15.07], [0.04, 5.86, 16.11], [2.35, 1.95, 16.19], [2.77, 0.0, 16.27], [2.77, 3.91, 16.27], [3.18, 5.86, 16.35], [5.5, 1.95, 16.44], [1.21, 4.22, 17.48], [1.21, 7.51, 17.48], [3.97, 3.6, 17.84], [3.97, 0.31, 17.84], [2.73, 5.86, 18.88], [0.41, 1.95, 18.97], [0.0, 0.0, 19.04], [0.0, 3.91, 19.04], [5.12, 5.86, 19.12], [2.8, 1.95, 19.21], [1.56, 4.22, 20.25], [1.56, 7.51, 20.25], [4.32, 3.62, 20.59], [4.32, 0.28, 20.59], [0.05, 5.86, 21.68], [2.45, 1.95, 21.77], [2.77, 7.81, 21.77], [2.77, 3.92, 21.77], [3.13, 5.86, 21.86], [5.52, 1.95, 21.94], [1.19, 4.11, 22.94], [1.19, 7.62, 22.93], [3.98, 3.68, 23.37], [3.97, 0.23, 23.37], [2.84, 5.87, 24.36], [0.27, 1.95, 24.4], [0.02, 7.8, 24.56], [0.02, 3.93, 24.56], [5.25, 5.86, 24.39], [2.76, 1.96, 24.55], [1.8, 4.02, 25.46], [1.79, 7.71, 25.46], [0.27, 1.96, 39.05], [2.94, 1.96, 39.05], [1.6, 0.01, 37.83], [4.36, 0.0, 37.84], [2.97, 1.96, 36.47], [0.22, 1.95, 36.47], [4.36, 0.0, 35.14], [1.6, 0.0, 35.12], [0.21, 1.96, 33.78], [2.98, 1.95, 33.78], [1.6, 0.0, 32.43], [4.36, 0.0, 32.43], [2.99, 1.95, 31.06], [0.21, 1.95, 31.07], [4.35, 0.01, 29.8], [1.6, 0.0, 29.79], [0.16, 1.95, 28.37], [2.98, 1.95, 28.26], [1.48, 7.8, 27.25], [4.37, 7.82, 27.1], [0.27, 5.87, 39.05], [2.94, 5.86, 39.05], [1.6, 3.92, 37.83], [4.36, 3.91, 37.84], [2.97, 5.87, 36.47], [0.22, 5.86, 36.47], [4.36, 3.91, 35.14], [1.6, 3.91, 35.12], [0.21, 5.87, 33.78], [2.98, 5.86, 33.78], [1.6, 3.91, 32.43], [4.36, 3.91, 32.43], [2.99, 5.86, 31.06], [0.21, 5.86, 31.07], [4.35, 3.9, 29.8], [1.6, 3.91, 29.79], [0.16, 5.86, 28.38], [3.0, 5.86, 28.3], [1.48, 3.94, 27.25], [4.37, 3.91, 27.1]], "relaxed_positions_A": [[3.8, 3.82, 7.03], [3.81, 0.09, 7.03], [2.93, 5.87, 7.86], [0.4, 1.96, 7.9], [5.38, 0.09, 8.08], [5.38, 3.83, 8.08], [5.34, 5.86, 8.07], [2.82, 1.96, 8.08], [1.54, 4.14, 9.1], [1.54, 7.59, 9.1], [4.35, 3.64, 9.67], [4.35, 0.26, 9.67], [0.08, 5.86, 10.55], [2.38, 1.95, 10.69], [2.75, 0.02, 10.73], [2.75, 3.89, 10.73], [3.1, 5.86, 10.72], [5.51, 1.95, 10.94], [1.22, 4.21, 11.96], [1.22, 7.52, 11.96], [3.97, 3.6, 12.3], [3.97, 0.31, 12.3], [2.73, 5.86, 13.33], [0.41, 1.95, 13.42], [0.0, 0.0, 13.5], [0.0, 3.91, 13.5], [5.12, 5.86, 13.58], [2.8, 1.95, 13.67], [1.56, 4.22, 14.7], [1.56, 7.51, 14.7], [4.33, 3.6, 15.07], [4.33, 0.31, 15.07], [0.04, 5.86, 16.11], [2.35, 1.95, 16.19], [2.77, 0.0, 16.27], [2.77, 3.91, 16.27], [3.18, 5.86, 16.35], [5.5, 1.95, 16.44], [1.21, 4.22, 17.48], [1.21, 7.51, 17.48], [3.97, 3.6, 17.84], [3.97, 0.31, 17.84], [2.73, 5.86, 18.88], [0.41, 1.95, 18.97], [0.0, 0.0, 19.04], [0.0, 3.91, 19.04], [5.12, 5.86, 19.12], [2.8, 1.95, 19.21], [1.56, 4.22, 20.25], [1.56, 7.51, 20.25], [4.33, 3.6, 20.61], [4.33, 0.31, 20.61], [0.04, 5.86, 21.68], [2.41, 1.95, 21.77], [2.76, 7.81, 21.78], [2.76, 3.92, 21.78], [3.16, 5.86, 21.85], [5.51, 1.95, 21.98], [1.19, 4.14, 22.95], [1.19, 7.59, 22.95], [3.94, 3.68, 23.43], [3.94, 0.23, 23.43], [2.79, 5.86, 24.33], [0.23, 1.95, 24.42], [-0.03, 7.78, 24.62], [-0.03, 3.95, 24.62], [5.19, 5.86, 24.43], [2.69, 1.95, 24.52], [1.77, 4.02, 25.49], [1.77, 7.71, 25.48], [0.28, 1.96, 39.1], [2.95, 1.95, 39.1], [1.61, 0.0, 37.88], [4.38, -0.0, 37.9], [2.99, 1.95, 36.52], [0.23, 1.95, 36.52], [4.37, -0.0, 35.2], [1.61, -0.0, 35.17], [0.23, 1.95, 33.83], [2.99, 1.95, 33.84], [1.61, -0.0, 32.49], [4.37, -0.0, 32.49], [3.0, 1.95, 31.11], [0.21, 1.95, 31.12], [4.37, 0.0, 29.89], [1.61, -0.0, 29.84], [0.18, 1.95, 28.42], [3.02, 1.95, 28.36], [1.53, 7.78, 27.29], [4.39, 7.82, 27.19], [0.28, 5.86, 39.1], [2.95, 5.86, 39.1], [1.61, 3.91, 37.88], [4.38, 3.91, 37.9], [2.99, 5.86, 36.52], [0.23, 5.86, 36.52], [4.37, 3.91, 35.2], [1.61, 3.91, 35.17], [0.23, 5.86, 33.83], [2.99, 5.86, 33.84], [1.61, 3.91, 32.49], [4.37, 3.91, 32.49], [3.0, 5.86, 31.12], [0.21, 5.86, 31.13], [4.37, 3.9, 29.89], [1.61, 3.91, 29.84], [0.18, 5.86, 28.44], [3.03, 5.86, 28.39], [1.53, 3.95, 27.29], [4.39, 3.9, 27.19]], "largest_force_eV_per_A": 0.067}, "run_times": ["structure search with the learned potential PET-MAD and D3 (110 atoms): 315 s on 16 vCPUs (AMD EPYC).", "r²SCAN+rVV10 potentials and edges of a bulk crystal in our DFT code (20 atoms): 11 s on 16 vCPUs (AMD EPYC).", "HSE06 band edges of a bulk crystal in our DFT code (20 atoms): 29 s on 16 vCPUs (AMD EPYC).", "r²SCAN+rVV10 relaxation of a slab in our DFT code, 7 runs (40 to 110 atoms): 36 to 1,241 s each on 16 vCPUs (AMD EPYC).", "r²SCAN+rVV10 single point of a slab in our DFT code, 3 runs (110 atoms): 287 to 398 s each on 60 vCPUs (AMD EPYC, Intel Xeon).", "r²SCAN+rVV10 single point of a slab in our DFT code, 4 runs (40 to 70 atoms): 24 to 152 s each on 16 vCPUs (AMD EPYC)."]}